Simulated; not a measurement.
{"series": "Ordered monolayers: R–PO(OH)₂ → RPO₃H* + H*; bare RuO₂(110); 2.55 molecules per nm²", "what_changes": "the tail", "about": "These values are gathered from the members' own records, and the series may have further members that aren't given here. A pair of members is compared in the methods that have both. The methods disagree on it if two put it in opposite orders, each by more than any stated margin, and it's otherwise too close to tell if one is within that margin. Signs are counted likewise. A percentage is null where the mean size is within the margin. Agreement between methods doesn't show that they're right.", "quantities": [{"quantity": "the energy of the equation, per molecule, in eV", "methods_and_checks": ["Plane-wave PAW DFT in VASP 6.6.1, at 0 K with no vibrations. rev-vdW-DF2 relaxed the structures, and r²SCAN+rVV10, optB88-vdW and BEEF-vdW are single points on those. These calculations missed our marks against measured monolayers, as their changes of work function are off by 69 to 87%, mostly too negative, and their energies are unchecked. A second, harder search of 55 random layers found a packing over 0.1 eV lower for 3 of them, by up to 0.3 eV (16%). It moved their changes of work function, which depend strongly on the packing, by about 0.14 eV (12%) on average, and by up to 1.6 eV."], "members": [{"member": "R = butyl", "note": "A run with spin in rev-vdW-DF2, on the relaxations' k-points, kept 1.2 μB a cell, which the values leave out.", "rev-vdW-DF2": -3.84, "r²SCAN+rVV10": -4.15, "optB88-vdW": -4.12, "BEEF-vdW": -3.09}, {"member": "R = phenyl", "note": "A run with spin in rev-vdW-DF2, on the relaxations' k-points, kept 1.2 μB a cell, which the values leave out.", "rev-vdW-DF2": -3.79, "r²SCAN+rVV10": -4.1, "optB88-vdW": -4.02, "BEEF-vdW": -3.14}, {"member": "R = octyl", "note": "A run with spin in rev-vdW-DF2, on the relaxations' k-points, kept 1.2 μB a cell, which the values leave out.", "rev-vdW-DF2": -4.11, "r²SCAN+rVV10": -4.41, "optB88-vdW": -4.5, "BEEF-vdW": -3.4}, {"member": "R = 1H,1H,2H,2H-perfluorodecyl", "note": "A run with spin in rev-vdW-DF2, on the relaxations' k-points, kept 1.2 μB a cell, which the values leave out.", "rev-vdW-DF2": -4.21, "r²SCAN+rVV10": -4.65, "optB88-vdW": -4.81, "BEEF-vdW": -3.71}, {"member": "R = dodecyl", "note": "A run with spin in rev-vdW-DF2, on the relaxations' k-points, kept 1.2 μB a cell, which the values leave out.", "rev-vdW-DF2": -4.44, "r²SCAN+rVV10": -4.73, "optB88-vdW": -4.97, "BEEF-vdW": -3.73}, {"member": "R = octadecyl", "note": "A run with spin in rev-vdW-DF2, on the relaxations' k-points, kept 1.2 μB a cell, which the values leave out.", "rev-vdW-DF2": -4.95, "r²SCAN+rVV10": -5.24, "optB88-vdW": -5.69, "BEEF-vdW": -4.13}], "agreement": {"margin": 0.1, "all methods": {"on_each_member's_sign": {"agree": 6, "disagree": 0}, "on_each_pair's_order": {"agree": 12, "disagree": 0, "too_close_to_tell": 3}}, "r²SCAN+rVV10 against rev-vdW-DF2": {"on_each_member's_sign": {"agree": 6, "disagree": 0}, "on_each_pair's_order": {"agree": 12, "disagree": 0, "too_close_to_tell": 3}, "mean_difference": -0.323, "mean_absolute_difference_as_percent_of_the_mean_size": 7.7, "mean_absolute_difference_in_changes_between_members_as_percent_of_their_mean_size": 10.6}, "optB88-vdW against rev-vdW-DF2": {"on_each_member's_sign": {"agree": 6, "disagree": 0}, "on_each_pair's_order": {"agree": 13, "disagree": 0, "too_close_to_tell": 2}, "mean_difference": -0.462, "mean_absolute_difference_as_percent_of_the_mean_size": 10.9, "mean_absolute_difference_in_changes_between_members_as_percent_of_their_mean_size": 47.4}, "BEEF-vdW against rev-vdW-DF2": {"on_each_member's_sign": {"agree": 6, "disagree": 0}, "on_each_pair's_order": {"agree": 12, "disagree": 0, "too_close_to_tell": 3}, "mean_difference": 0.69, "mean_absolute_difference_as_percent_of_the_mean_size": 16.3, "mean_absolute_difference_in_changes_between_members_as_percent_of_their_mean_size": 24.7}}}, {"quantity": "the change of work function, in eV", "methods_and_checks": ["Plane-wave PAW DFT in VASP 6.6.1, at 0 K with no vibrations. rev-vdW-DF2 relaxed the structures, and r²SCAN+rVV10, optB88-vdW and BEEF-vdW are single points on those. These calculations missed our marks against measured monolayers, as their changes of work function are off by 69 to 87%, mostly too negative, and their energies are unchecked. A second, harder search of 55 random layers found a packing over 0.1 eV lower for 3 of them, by up to 0.3 eV (16%). It moved their changes of work function, which depend strongly on the packing, by about 0.14 eV (12%) on average, and by up to 1.6 eV."], "members": [{"member": "R = butyl", "note": "A run with spin in rev-vdW-DF2, on the relaxations' k-points, kept 1.2 μB a cell, which the values leave out.", "rev-vdW-DF2": -0.76, "r²SCAN+rVV10": -0.65, "optB88-vdW": -0.74, "BEEF-vdW": -0.65}, {"member": "R = phenyl", "note": "A run with spin in rev-vdW-DF2, on the relaxations' k-points, kept 1.2 μB a cell, which the values leave out.", "rev-vdW-DF2": -1.08, "r²SCAN+rVV10": -0.98, "optB88-vdW": -1.07, "BEEF-vdW": -0.97}, {"member": "R = octyl", "note": "A run with spin in rev-vdW-DF2, on the relaxations' k-points, kept 1.2 μB a cell, which the values leave out.", "rev-vdW-DF2": -0.73, "r²SCAN+rVV10": -0.62, "optB88-vdW": -0.7, "BEEF-vdW": -0.62}, {"member": "R = 1H,1H,2H,2H-perfluorodecyl", "note": "A run with spin in rev-vdW-DF2, on the relaxations' k-points, kept 1.2 μB a cell, which the values leave out.", "rev-vdW-DF2": 0.6, "r²SCAN+rVV10": 0.73, "optB88-vdW": 0.64, "BEEF-vdW": 0.71}, {"member": "R = dodecyl", "note": "A run with spin in rev-vdW-DF2, on the relaxations' k-points, kept 1.2 μB a cell, which the values leave out.", "rev-vdW-DF2": -0.73, "r²SCAN+rVV10": -0.62, "optB88-vdW": -0.71, "BEEF-vdW": -0.62}, {"member": "R = octadecyl", "note": "A run with spin in rev-vdW-DF2, on the relaxations' k-points, kept 1.2 μB a cell, which the values leave out.", "rev-vdW-DF2": -0.72, "r²SCAN+rVV10": -0.62, "optB88-vdW": -0.71, "BEEF-vdW": -0.62}], "agreement": {"margin": 0.3, "all methods": {"on_each_member's_sign": {"agree": 6, "disagree": 0}, "on_each_pair's_order": {"agree": 9, "disagree": 0, "too_close_to_tell": 6}}, "r²SCAN+rVV10 against rev-vdW-DF2": {"on_each_member's_sign": {"agree": 6, "disagree": 0}, "on_each_pair's_order": {"agree": 9, "disagree": 0, "too_close_to_tell": 6}, "mean_difference": 0.11, "mean_absolute_difference_as_percent_of_the_mean_size": 14.3, "mean_absolute_difference_in_changes_between_members_as_percent_of_their_mean_size": 2.1}, "optB88-vdW against rev-vdW-DF2": {"on_each_member's_sign": {"agree": 6, "disagree": 0}, "on_each_pair's_order": {"agree": 9, "disagree": 0, "too_close_to_tell": 6}, "mean_difference": 0.0217, "mean_absolute_difference_as_percent_of_the_mean_size": 2.8, "mean_absolute_difference_in_changes_between_members_as_percent_of_their_mean_size": 2.5}, "BEEF-vdW against rev-vdW-DF2": {"on_each_member's_sign": {"agree": 6, "disagree": 0}, "on_each_pair's_order": {"agree": 9, "disagree": 0, "too_close_to_tell": 6}, "mean_difference": 0.108, "mean_absolute_difference_as_percent_of_the_mean_size": 14.1, "mean_absolute_difference_in_changes_between_members_as_percent_of_their_mean_size": 0.6}}}]}